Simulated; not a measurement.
{"material": "F-43m SiGe(110) on F-43m CuBr(110)", "family": "junctions of semiconductors and insulators", "design": {"substrate": "CuBr", "film": "SiGe", "fit": 1}, "method": "One abrupt interface between two stoichiometric slabs in vacuum, at 0 K, with the film strained to the substrate. Indices are on the axes of each space group's standard setting. Each crystal was relaxed beforehand in r²SCAN+rVV10 in VASP. The learned potential PET-MAD ranked its faces and endings, and with D3 chose the arrangement, and but for magnetic metals and some other magnets set the film's thinning and inner displacements and each slab's far face, which DFT holds as they are. r²SCAN+rVV10 in our DFT code (PAW, 480 eV, dipole correction) relaxed up to 6 Å on each side of the interface, and the same atoms of each slab alone, for up to three pairs of endings. The values are those of the pair with the highest work of separation less the cost of its two cuts, which is the potential's less what the bare slabs gain in DFT. Band edges are those of the unstrained bulk crystals in HSE06, plus any spin–orbit shift from r²SCAN in VASP, lined up by the atoms' potentials in each slab's middle, and followed to the interface along any field there.", "check_against_measurements": {"summary": "The valence offsets were compared with published measurements on 103 pairs, whatever face was measured, and the conduction offsets on 40, many of them derived from measured gaps. They were 0.91 and 0.93 eV off (root mean square). Half of the valence offsets were within 0.38 eV, but 19 missed by over 1 eV, and the worst by 3.9 eV. Sorted afterwards, those with a face that is said to be made neutral by a partly filled plane, or with a warning of a field, did no better than predicting no change, and those with a gap of over 6 eV were about 1.2 eV off. The work and the dipole are unchecked. About a fifth of the library was added after this comparison: most of its magnets, ordered alloys and semimetals, every crystal of over 24 atoms, and those with Pr, Nd or a noble gas.", "properties": {"valence offset": {"bar": "missed, with a mean error in a change of 0.92 eV, against a bar of 0.35 and 1.76 for predicting no change", "least_change_taken_as_resolved": "0.95 eV"}, "conduction offset": {"bar": "missed, with a mean error in a change of 0.70 eV, against a bar of 0.35 and 1.42 for predicting no change", "least_change_taken_as_resolved": "0.95 eV"}}}, "known_limit": "Our DFT code often warns that a k-mesh, which is shifted off Γ, lacks the crystal's symmetry. For 107 bulk crystals with that warning, the HSE06 gaps were within 0.1 eV of VASP's. Its effect on the slabs is untested.", "warnings": ["Nothing tests how far the two crystals would react in time, or whether this interface could be grown. Other faces, endings or oxygen contents can give very different values."], "caution": "Some of these results are doubtful; see the notes after them.", "substrate": {"formula": "CuBr", "space_group": "F-43m", "lattice_lengths_A": [5.624, 5.624, 5.624], "face": "(110)", "cells_in_the_ending": 1, "outer_planes_before_relaxing": "CuBr, CuBr at 2.0 Å", "on_the_relaxed_bare_face": "each element's outermost atom lies at a depth of 0.0 Å for Br and 1.3 Å for Cu", "hse06_gap_eV": 2.19, "r2scan_rvv10_gap_without_spin_orbit_coupling_eV": 0.88, "spin_orbit_coupling_included": true, "bare_ionisation_energy_eV": 5.92, "bare_electron_affinity_eV": 3.73}, "film": {"formula": "SiGe", "space_group": "F-43m", "lattice_lengths_A": [5.53, 5.53, 5.53], "face": "(110)", "cells_in_the_ending": 1, "outer_planes_before_relaxing": "SiGe, SiGe at 2.0 Å", "on_the_relaxed_bare_face": "each element's outermost atom lies at a depth of 0.0 Å for Ge and 0.7 Å for Si", "note": "The lattice lengths are the unstrained crystal's, and the bare levels the strained film's.", "hse06_gap_eV": 1.01, "r2scan_rvv10_gap_without_spin_orbit_coupling_eV": 0.72, "spin_orbit_coupling_included": true, "bare_ionisation_energy_eV": 5.17, "bare_electron_affinity_eV": 4.16}, "fit": "1 cell of SiGe(110) on 1 of CuBr(110), with [1-10] along [1-10], in 22.4 Å² and 50 atoms; the film is strained by +1.7% and +1.7% in the plane and −0.9% along its normal", "values": {"valence_offset_eV": 0.71, "conduction_offset_eV": -0.47, "work_of_separation_J_per_m2": 1.15, "shortest_distance_across_A": 2.21, "interface_dipole_eV": -0.03, "alignment": "straddling (type I), with the lower conduction edge in SiGe and the higher valence edge in SiGe"}, "standard_errors": {}, "definitions": {"valence_offset_eV": "The film's valence edge less the substrate's.", "conduction_offset_eV": "The film's conduction edge less the substrate's.", "work_of_separation_J_per_m2": "The energy to part the interface into two relaxed slabs, with the film still strained.", "shortest_distance_across_A": "The shortest distance between an atom of the substrate and one of the film.", "interface_dipole_eV": "How far joining raises the film's levels against the substrate's, from where a common vacuum level puts them."}, "search": ["the learned potential PET-MAD, with D3's dispersion, relaxed 32 placings, and has a work of separation of 1.07 J/m² for this one", "CuBr ends, before relaxing and in one cell of its face, in CuBr, CuBr at 2.0 Å", "SiGe ends, before relaxing and in one cell of its face, in SiGe, SiGe at 2.0 Å", "the far face of SiGe, away from the interface, is capped with hydrogen, which the count of atoms includes"], "other_endings": [], "bonding": "shortest distance across 2.21 Å (Si–Cu, the film's atom first); contacts within 1.17 times their covalent radii and 0.7 Å of both atoms' shortest: Si–Cu 4.5 per nm² at 2.21 Å, Ge–Br 4.5 per nm² at 2.66 Å", "structure": {"cell_A": [[3.976, 0.0, 0.0], [0.0, 5.624, 0.0], [0.0, 0.0, 60.48]], "symbols": "Cu Br Cu Br Cu Br Cu Br Cu Br Cu Br Cu Br Cu Br Cu Br Cu Br Cu Br Cu Br Ge Si Ge Si Ge Si Ge Si Ge Si Ge Si Ge Si Ge Si Ge Si Ge Si Ge Si Ge Si H H", "substrate_atoms": 24, "positions_from_the_learned_potential_A": [[2.01, 3.3, 8.18], [0.02, 3.85, 6.92], [0.02, 5.02, 8.96], [2.0, 1.0, 9.06], [1.99, 2.69, 10.74], [0.01, 4.04, 11.17], [0.0, 0.0, 13.0], [1.99, 1.41, 13.0], [1.99, 2.81, 14.99], [0.0, 4.22, 14.99], [0.0, 0.0, 16.97], [1.99, 1.41, 16.97], [1.99, 2.81, 18.96], [0.0, 4.22, 18.96], [0.0, 0.0, 20.95], [1.99, 1.41, 20.95], [1.99, 2.81, 22.94], [0.0, 4.22, 22.94], [0.01, 0.05, 24.86], [2.0, 1.44, 24.95], [1.99, 2.84, 26.98], [0.01, 4.24, 26.85], [0.03, 5.21, 29.12], [2.02, 1.28, 28.87], [0.04, 5.24, 52.28], [2.03, 0.96, 52.3], [2.03, 2.4, 50.39], [0.04, 3.78, 50.4], [0.04, 5.21, 48.46], [2.03, 0.97, 48.46], [2.02, 2.39, 46.53], [0.04, 3.78, 46.53], [0.04, 5.21, 44.59], [2.03, 0.97, 44.59], [2.02, 2.39, 42.65], [0.04, 3.78, 42.65], [0.04, 5.21, 40.71], [2.03, 0.97, 40.71], [2.02, 2.39, 38.77], [0.04, 3.78, 38.77], [0.04, 5.21, 36.84], [2.03, 0.97, 36.84], [2.03, 2.4, 34.89], [0.04, 3.78, 34.9], [0.04, 5.19, 32.96], [2.03, 0.94, 32.96], [2.03, 2.58, 31.21], [0.04, 3.93, 30.9], [0.05, 4.38, 53.56], [2.03, 1.79, 53.53]], "relaxed_positions_A": [[2.01, 3.3, 8.18], [0.02, 3.85, 6.92], [0.02, 5.02, 8.96], [2.0, 1.0, 9.06], [1.99, 2.69, 10.74], [0.01, 4.04, 11.17], [0.0, 0.0, 13.0], [1.99, 1.41, 13.0], [1.99, 2.81, 14.99], [0.0, 4.22, 14.99], [0.0, 0.0, 16.97], [1.99, 1.41, 16.97], [1.99, 2.81, 18.96], [0.0, 4.22, 18.96], [0.0, 0.0, 20.95], [1.99, 1.41, 20.95], [1.99, 2.81, 22.94], [0.0, 4.22, 22.94], [0.01, 0.05, 24.89], [2.0, 1.44, 24.95], [2.0, 2.81, 27.03], [0.01, 4.22, 26.85], [0.03, 5.25, 29.1], [2.02, 1.27, 28.89], [0.04, 5.22, 52.26], [2.03, 0.93, 52.28], [2.03, 2.38, 50.38], [0.04, 3.76, 50.38], [0.04, 5.18, 48.44], [2.03, 0.95, 48.45], [2.02, 2.37, 46.51], [0.04, 3.76, 46.51], [0.03, 5.18, 44.57], [2.02, 0.95, 44.57], [2.02, 2.37, 42.63], [0.04, 3.76, 42.63], [0.03, 5.18, 40.69], [2.02, 0.95, 40.69], [2.02, 2.37, 38.76], [0.04, 3.76, 38.76], [0.03, 5.18, 36.82], [2.02, 0.95, 36.82], [2.02, 2.37, 34.87], [0.03, 3.77, 34.87], [0.03, 5.16, 32.92], [2.02, 0.92, 32.93], [2.02, 2.59, 31.21], [0.03, 3.91, 30.85], [0.04, 4.36, 53.54], [2.03, 1.77, 53.52]], "largest_force_eV_per_A": 0.023}, "notes_on_the_results": {"warnings": ["Alone, the slab of SiGe has states deep in its gap, as a face that isn't fully reconstructed does. Its bare levels, the dipole and the work may therefore be far from a real surface's, and so may the line-up where the crystals hardly bond.", "Alone, the slab of CuBr has rearranged, moving an atom of Cu by 1.2 Å. Its bare levels are that slab's, and the work is measured against it."]}, "run_times": ["structure search with the learned potential PET-MAD and D3 (50 atoms): 112 s on 16 vCPUs (Intel Xeon).", "r²SCAN+rVV10 potentials and edges of a bulk crystal in our DFT code, 2 runs (2 atoms): 3 to 6 s each on 16 vCPUs (AMD EPYC).", "HSE06 band edges of a bulk crystal in our DFT code, 2 runs (2 atoms): 4 to 6 s each on 16 vCPUs (AMD EPYC).", "r²SCAN+rVV10 relaxation of a slab in our DFT code, 3 runs (24 to 50 atoms): 37 to 219 s each on 16 vCPUs (Intel Xeon).", "r²SCAN+rVV10 single point of a slab in our DFT code, 3 runs (24 to 50 atoms): 26 to 110 s each on 16 vCPUs (Intel Xeon)."]}